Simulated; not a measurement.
{"formula": "Cu2CrTi3S8", "space_group": "R-3m", "property": "orbital make-up of the electronic states", "method": {"name": "r²SCAN, with Löwdin's projections of the states", "program": "our DFT code", "known_error": "In our tests on 61 crystals, our DFT code and VASP agreed within 0.05 eV on a centre and 1 point on a share nine times in ten, but another choice of orbitals often changes a share by 10 to 60% of itself, and typically moves a centre by 0.1 eV, or by 0.3 for an early metal's d and 0.7 for a metal's p."}, "notes": ["Our DFT code projects the states on free atoms' orbitals, made orthogonal by Löwdin's method, and our own script averages over energy, so counts and shares are approximate.", "A shell's centre is the mean energy of the middle 80% of its filled states, over all its element's atoms, and its marks are the means around their 10% and 90% points. Its count includes its share of the bonds, so a formally empty shell has one too.", "Energies are from the Fermi level, and states are counted down to −12 eV, or −17 for Cr 3d, Ti 3d and S 3p. A shell may have gaps between its marks, so its centre is a mean and needn't be a level. Weight in a distant band can pull a mark far out, and the centre too.", "Densities of states are of both spins, and are converged to about 5%, except beside narrow peaks and in dips. Those at the Fermi level are averaged over about 0.1 eV, so beside a steep edge they take in its tail.", "The rest of the states lies in shells that aren't named, such as most elements' outer s, or in no orbital, as between the atoms. Most metals' empty p shells aren't projected on, so their neighbours' counts and shares take in part of that weight.", "The remaining notes are on the crystal's structure and ground state.", "Without a U, r²SCAN can turn an insulating sulfide or selenide with moments into a metal, as r²SCAN did GaV₄S₈ in our tests, though most such metals had no gap in HSE06 either.", "r²SCAN can give a metal moments that are too large, or that the real one lacks, and can choose the wrong order."], "caution": "The crystal's structure or ground state is in some doubt; see the notes after the results.", "structure": {"cell": {"a": 7.005, "c": 17.423}, "sites": [["Cu", "6c", 0, 0, 0.3742], ["Cr", "3a", 0, 0, 0], ["Ti", "9d", 0.5, 0, 0.5], ["S", "6c", 0, 0, 0.2455], ["S", "18h", 0.1587, 0.8413, 0.0843]], "relaxed_in": "r²SCAN", "starting_structure": "a guess, made by putting other elements into another crystal's structure, and relaxing or resizing it with learned potentials"}, "values": {"filled_shells": {"Cu 3d": {"electrons_per_atom": 9.6, "centre_eV": -2.63, "lower_mark_eV": -4.6, "upper_mark_eV": -1.4}, "Cr 3d": {"electrons_per_atom": 4.7, "centre_eV": -3.01, "lower_mark_eV": -6.1, "upper_mark_eV": -1.4}, "Ti 3d": {"electrons_per_atom": 2.6, "centre_eV": -3.52, "lower_mark_eV": null, "upper_mark_eV": -0.7}, "S 3p": {"electrons_per_atom": 4.7, "centre_eV": -4.09, "lower_mark_eV": -5.9, "upper_mark_eV": -1.8}}, "states_at_the_fermi_level_per_eV_per_atom": 0.33, "mean_states_per_eV_per_atom_in_ranges_from_the_fermi_level": {"−1.5 to 0 eV": 0.33, "−0.3 to 0 eV": 0.22, "0 to 0.3 eV": 0.46, "0 to 1.5 eV": 0.82}, "shares_at_the_fermi_level_percent": {"Ti 3d": 73, "S 3p": 13, "Cr 3d": 4, "Cu 3d": 3, "the rest": 6}, "states_at_the_fermi_level_per_eV_per_atom_of_its_element": {"Cu 3d": 0.077, "Cr 3d": 0.17, "Ti 3d": 1.14, "S 3p": 0.078}}, "ground_state": {"method": "r²SCAN", "program": "our DFT code", "energy_above_hull_meV_per_atom": 2, "magnetic_order": "ferrimagnetic", "kind_of_order_is_decided_in_this_method": false}, "notes_on_the_results": {"notes": ["Part of Ti 3d lies far down, among the s bands, which pull its lower mark down to −8.4 eV, so that isn't given as a value.", "Within 1.5 eV of the Fermi level the density of states, per eV and atom and averaged over about 0.1 eV, is highest (1.14) at +1.10 eV. Within 1.5 eV of the Fermi level it is lowest (0.039) at −0.45 eV.", "The remaining notes are on the crystal's structure and ground state.", "The magnetic order is undecided, since the lowest states are too close to rank with confidence."]}, "run_times": {"this_property": ["Our DFT code, r²SCAN single point with density of states, 2 runs (28 atoms, 11×11×11 k-mesh for the density of states, spin-polarised): 4.2 min (6×6×6 k-mesh) and 5.5 min (9×9×9 k-mesh) on 16 vCPUs (AMD EPYC)."]}}